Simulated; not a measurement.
{"material": "P6₃/mmc NiAs(10-10) on Ia-3 In₂O₃(110)", "family": "metals on semiconductors and insulators", "design": {"substrate": "In2O3", "film": "NiAs", "fit": 1}, "method": "One abrupt interface between two stoichiometric slabs in vacuum, at 0 K, with the film strained to the substrate. Indices are on the axes of each space group's standard setting. Each crystal was relaxed beforehand in r²SCAN+rVV10 in VASP. The learned potential PET-MAD ranked its faces and endings, and with D3 chose the arrangement, and but for magnetic metals and some other magnets set the film's thinning and inner displacements and each slab's far face, which DFT holds as they are. r²SCAN+rVV10 in our DFT code (PAW, 480 eV, dipole correction) relaxed up to 6 Å on each side of the interface, and the same atoms of each slab alone, for up to three pairs of endings. The values are those of the pair with the highest work of separation less the cost of its two cuts, which is the potential's less what the bare slabs gain in DFT. Band edges are those of the unstrained bulk crystals in HSE06, plus any spin–orbit shift from r²SCAN in VASP, lined up by the atoms' potentials in each slab's middle, and followed to the interface along any field there.", "check_against_measurements": {"summary": "The barriers were compared with published measurements on 249 pairs, whatever face was measured and with a pair's two barriers related by its measured gap, and were 0.45 eV off for electrons and 0.53 for holes (root mean square), with the largest misses on wide gaps. Their differences between two substrates under one metal beat predicting none, though for electrons only narrowly without the gaps of over 5 eV, but those between two metals on one substrate didn't: they were 0.44 eV off against 0.38, though 70% of those measured at 0.2 eV or more had the right sign. The works were compared with those of 62 pairs, mostly from liquid drops on ceramics or glass and then raised by 28% (the median by which the solid metals' calculated surface energies exceed their liquids' measured surface tensions), and were 0.76 J/m² too high on average, most of all on nitrides, SiC and diamond, and their differences were worse than predicting none (1.04 against 0.54 J/m²). The dipole is unchecked. Where two metals' barriers were calculated to differ by 0.65 eV or more, the measured difference was typically a third of that, so a ranking of metals is the calculation's, and may not hold in real contacts. The 25 electron barriers that were calculated at 0.6 eV or less, with 1.5 eV or more for holes, were 0.5 eV too low on average. About a fifth of the library was added after this comparison: most of its magnets, ordered alloys and semimetals, every crystal of over 24 atoms, and those with Pr, Nd or a noble gas. Eleven electron barriers with those metals, seven of them Cr's, were then 0.77 eV off, or 0.43 without Cr on BN, which was 2.2 eV too low. Three more were stopped unfinished.", "properties": {"electron barrier": {"bar": "missed, with an error in a change of substrate of 0.63 eV, against a bar of 0.40 and 1.31 for predicting no change", "least_change_taken_as_resolved": "0.65 eV"}, "hole barrier": {"bar": "missed, with an error in a change of substrate of 0.80 eV, against a bar of 0.40 and 1.71 for predicting no change", "least_change_taken_as_resolved": "0.8 eV"}}, "failed": {"a barrier's change between two metals on one substrate": "an error of 0.44 eV, against a bar of 0.40 and 0.38 for predicting no change", "work of separation": "an error in a change of 1.04 J/m², against a bar of 0.45 and 0.54 for predicting no change"}}, "known_limit": "Against measurements of liquid metals on crystals with a gap, this method's works of separation did worse than predicting no change. They are those of ideal, clean faces, and can be many times the measured ones, above all on diamond, SiC and nitrides.", "warnings": ["Only those faces of In₂O₃ that have small cells were tried, so it may have one of lower energy.", "Nothing tests how far the two crystals would react in time, or whether this interface could be grown. Other faces, endings or oxygen contents can give very different values."], "caution": "Some of these results are doubtful; see the notes after them.", "substrate": {"formula": "In2O3", "space_group": "Ia-3", "lattice_lengths_A": [10.15, 10.15, 10.15], "face": "(110)", "cells_in_the_ending": 1, "outer_planes_before_relaxing": "In₃O₃, InO₃ at 0.4 Å, InO₃ at 1.8 Å, In₃O₂ at 2.1 Å", "on_the_relaxed_bare_face": "each element's outermost atom lies at a depth of 0.0 Å for O and 0.2 Å for In", "hse06_gap_eV": 2.6, "r2scan_rvv10_gap_without_spin_orbit_coupling_eV": 1.61, "spin_orbit_coupling_included": true, "bare_ionisation_energy_eV": 7.11, "bare_electron_affinity_eV": 4.51}, "film": {"formula": "NiAs", "space_group": "P6_3/mmc", "lattice_lengths_A": [3.593, 3.593, 4.999], "face": "(10-10)", "cells_in_the_ending": 1, "outer_planes_before_relaxing": "As, Ni₂ at 1.0 Å, As at 2.1 Å", "on_the_relaxed_bare_face": "each element's outermost atom lies at a depth of 0.0 Å for As and 1.1 Å for Ni", "note": "The lattice lengths are the unstrained crystal's, and the bare levels the strained film's.", "bare_work_function_eV": 5.11}, "fit": "4 cells of NiAs(10-10) on 1 of In₂O₃(110), with [2-423] along [1-1-1], in 72.9 Å² and 184 atoms; the film is strained by +1.5% and −0.1% in the plane and −0.6% along its normal", "values": {"electron_barrier_eV": -0.39, "hole_barrier_eV": 2.99, "work_of_separation_J_per_m2": 1.36, "shortest_distance_across_A": 1.84, "interface_dipole_eV": 0.99}, "standard_errors": {"work_of_separation_J_per_m2": 0.01, "electron_barrier_eV": 0.39, "hole_barrier_eV": 0.39, "interface_dipole_eV": 0.39, "shortest_distance_across_A": 0.01}, "definitions": {"electron_barrier_eV": "The substrate's conduction edge less the Fermi level.", "hole_barrier_eV": "The Fermi level less the substrate's valence edge.", "work_of_separation_J_per_m2": "The energy to part the interface into two relaxed slabs, with the film still strained.", "shortest_distance_across_A": "The shortest distance between an atom of the substrate and one of the film.", "interface_dipole_eV": "How far joining raises the film's levels against the substrate's, from where a common vacuum level puts them.", "standard_errors": "Rough allowances for tied endings, a field in a slab, charge in r²SCAN's bands or a semimetal's gap on the k-mesh. They aren't statistical, and leave out the method's own error."}, "search": ["the learned potential PET-MAD, with D3's dispersion, relaxed 32 placings of 2 pairs of endings, and has a work of separation of 1.48 J/m² for this one", "In₂O₃ ends, before relaxing and in one cell of its face, in In₃O₃, InO₃ at 0.4 Å, InO₃ at 1.8 Å, In₃O₂ at 2.1 Å", "NiAs ends, before relaxing and in one cell of its face, in As, Ni₂ at 1.0 Å, As at 2.1 Å"], "other_endings": ["in the same DFT with In₂O₃ ending in InO₃, In₃O₂ at 0.4 Å, O at 0.6 Å, In₃O₃ at 2.0 Å, which ranks 0.01 J/m² behind: electron barrier −0.31 eV, hole barrier 2.92 eV, dipole +0.89 eV and work of separation 1.35 J/m², with a bare ionisation energy of 7.15 eV for In₂O₃ and As–O nearest across (its joined cell's furthest atom, of Ni, moved 0.30 Å; less sure, for charge in r²SCAN's own bands and a negative barrier)", "another pair of endings ties with the first, in this ranking or in the potential's alone, so its values could have come first"], "bonding": "shortest distance across 1.84 Å (As–O, the film's atom first); contacts within 1.17 times their covalent radii and 0.7 Å of both atoms' shortest: As–O 8.2 per nm² at 1.84–2.00 Å, Ni–In 9.6 per nm² at 2.51–2.87 Å", "structure": {"cell_A": [[8.79, 0.0, 0.0], [-2.93, 8.288, 0.0], [0.0, 0.0, 46.08]], "symbols": "O O In O In In O In O O In O O O In In O O O In O O In O In In O In O O In O O O In In O O O In O O In O In In O In O O In O O O In In O O O In O O In O In In O In O O In O O O In In O O O In O O In O In In O In O O In O O O In In O O O In O O In O In In O In O O In O O O In In O O O In As Ni Ni As As Ni Ni As As Ni Ni As As Ni Ni As As Ni Ni As As Ni Ni As As Ni Ni As As Ni Ni As As Ni Ni As As Ni Ni As As Ni Ni As As Ni Ni As As Ni Ni As As Ni Ni As As Ni Ni As As Ni Ni As", "substrate_atoms": 120, "positions_from_the_learned_potential_A": [[5.24, 4.04, 6.72], [7.97, 2.08, 6.78], [1.26, 2.32, 7.02], [2.67, 6.65, 6.95], [1.46, 8.29, 7.13], [-1.46, 4.17, 7.14], [3.27, 1.74, 6.95], [4.65, 6.02, 7.31], [-2.01, 6.25, 7.25], [0.71, 4.32, 7.23], [4.57, 2.97, 8.46], [0.42, 7.23, 8.65], [0.98, 1.2, 8.74], [5.42, 0.96, 8.7], [7.53, 1.32, 8.79], [1.67, 5.47, 8.72], [4.9, 7.5, 8.94], [6.7, 3.36, 9.03], [3.73, 4.88, 8.95], [-1.68, 7.34, 9.04], [0.86, 4.14, 10.24], [3.62, 2.29, 10.3], [4.19, 0.14, 10.38], [6.53, 5.86, 10.54], [1.47, 2.06, 10.64], [4.38, 6.21, 10.6], [2.23, 6.55, 10.64], [-1.25, 4.0, 10.85], [8.11, 1.84, 10.87], [-0.83, 8.26, 10.92], [1.66, 5.04, 12.15], [5.01, 7.53, 12.22], [5.01, 0.75, 12.23], [3.89, 4.94, 12.29], [4.2, 2.83, 12.39], [-1.66, 6.97, 12.39], [6.29, 3.24, 12.49], [1.97, 2.9, 12.55], [-0.43, 5.16, 12.55], [7.13, 1.17, 12.63], [-0.69, 8.17, 13.86], [1.97, 6.18, 13.92], [4.2, 6.35, 13.94], [-0.43, 2.22, 14.12], [-1.47, 4.14, 14.18], [4.4, 0.0, 14.18], [6.29, 6.06, 14.24], [1.66, 1.93, 14.42], [3.89, 2.11, 14.44], [6.55, 0.11, 14.5], [-1.27, 7.11, 15.73], [6.29, 3.13, 15.81], [3.89, 5.39, 15.82], [-0.43, 5.05, 15.88], [1.66, 5.46, 15.97], [7.52, 1.31, 15.97], [1.97, 3.35, 16.07], [0.85, 7.53, 16.13], [0.85, 0.76, 16.14], [4.2, 3.25, 16.22], [3.78, 8.29, 17.45], [-2.24, 6.44, 17.51], [7.13, 4.28, 17.53], [3.62, 1.74, 17.71], [4.4, 6.22, 17.77], [1.47, 2.07, 17.77], [-0.69, 2.41, 17.83], [1.66, 8.15, 18.01], [2.24, 5.99, 18.03], [5.01, 4.15, 18.09], [7.52, 0.9, 19.32], [2.08, 3.39, 19.4], [-0.85, 4.9, 19.4], [0.96, 0.79, 19.46], [-1.66, 6.97, 19.56], [4.2, 2.83, 19.56], [0.43, 7.38, 19.66], [4.9, 7.04, 19.72], [5.43, 1.02, 19.73], [1.27, 5.32, 19.8], [5.17, 4.03, 21.03], [7.83, 2.04, 21.1], [1.27, 2.21, 21.12], [2.5, 6.37, 21.29], [4.4, 0.0, 21.36], [-1.47, 4.14, 21.36], [3.36, 1.92, 21.42], [4.59, 6.08, 21.6], [-1.97, 6.25, 21.62], [0.69, 4.26, 21.68], [4.58, 2.96, 22.9], [0.43, 7.28, 23.01], [0.97, 1.24, 23.0], [5.42, 0.92, 23.07], [7.52, 1.31, 23.11], [1.66, 5.47, 23.14], [4.91, 7.5, 23.25], [6.71, 3.39, 23.3], [3.77, 4.88, 23.32], [-1.65, 7.39, 23.38], [0.9, 4.19, 24.69], [3.68, 2.32, 24.8], [4.2, 0.15, 24.69], [6.58, 5.96, 24.94], [1.5, 2.1, 24.87], [4.4, 6.2, 24.87], [2.24, 6.57, 25.03], [-1.23, 4.04, 25.06], [8.11, 1.8, 25.19], [2.1, 0.05, 25.31], [1.64, 5.17, 26.63], [4.83, 7.36, 26.65], [5.05, 0.73, 26.63], [3.95, 4.95, 26.58], [4.23, 2.85, 26.9], [-1.62, 7.07, 26.81], [6.36, 3.33, 26.72], [1.88, 2.88, 26.85], [-0.53, 5.0, 26.89], [7.22, 1.14, 26.99], [-1.55, 7.18, 39.36], [5.07, 7.21, 38.31], [0.62, 0.92, 38.31], [-0.09, 3.03, 37.53], [5.78, 8.21, 36.33], [3.57, 8.21, 35.38], [7.98, 2.0, 35.38], [1.38, 2.0, 34.36], [-1.55, 7.18, 33.32], [5.0, 7.21, 32.3], [0.67, 0.94, 32.33], [-0.16, 2.93, 31.37], [5.79, 8.23, 30.2], [6.45, 6.14, 29.16], [-0.81, 8.23, 29.02], [1.44, 2.11, 28.46], [1.38, 5.1, 39.36], [-0.79, 5.14, 38.31], [0.62, 7.14, 38.31], [2.84, 0.96, 37.53], [-0.08, 6.14, 36.33], [6.5, 6.14, 35.38], [-0.81, 8.22, 35.38], [1.38, 8.21, 34.36], [1.38, 5.11, 33.32], [-0.77, 5.09, 32.27], [0.63, 7.18, 32.32], [2.82, 0.9, 31.28], [-0.04, 6.22, 30.17], [0.74, 4.08, 29.6], [2.2, 6.19, 28.99], [1.47, 8.27, 28.28], [7.24, 0.96, 39.36], [5.07, 1.0, 38.31], [6.48, 3.0, 38.31], [5.77, 5.11, 37.53], [5.78, 2.0, 36.33], [3.57, 1.99, 35.38], [5.05, 4.08, 35.38], [7.24, 4.07, 34.36], [7.24, 0.96, 33.32], [5.07, 0.95, 32.25], [6.47, 3.08, 32.37], [5.84, 5.21, 31.31], [5.85, 2.11, 30.29], [6.45, 0.06, 29.49], [8.02, 2.1, 29.18], [7.27, 4.12, 28.24], [4.31, 3.03, 39.36], [2.14, 3.07, 38.31], [3.55, 5.07, 38.31], [2.84, 7.18, 37.53], [2.85, 4.07, 36.33], [0.64, 4.06, 35.38], [2.12, 6.15, 35.38], [4.31, 6.14, 34.36], [4.31, 3.03, 33.32], [2.1, 3.05, 32.26], [3.62, 5.1, 32.35], [2.78, 7.07, 31.27], [2.92, 4.17, 30.25], [3.65, 2.0, 29.37], [5.05, 4.1, 29.42], [4.33, 6.14, 28.09]], "relaxed_positions_A": [[5.24, 4.04, 6.72], [7.97, 2.08, 6.78], [1.26, 2.32, 7.02], [2.67, 6.65, 6.95], [1.46, 8.29, 7.13], [-1.46, 4.17, 7.14], [3.27, 1.74, 6.95], [4.65, 6.02, 7.31], [-2.01, 6.25, 7.25], [0.71, 4.32, 7.23], [4.57, 2.97, 8.46], [0.42, 7.23, 8.65], [0.98, 1.2, 8.74], [5.42, 0.96, 8.7], [7.53, 1.32, 8.79], [1.67, 5.47, 8.72], [4.9, 7.5, 8.94], [6.7, 3.36, 9.03], [3.73, 4.88, 8.95], [-1.68, 7.34, 9.04], [0.86, 4.14, 10.24], [3.62, 2.29, 10.3], [4.19, 0.14, 10.38], [6.53, 5.86, 10.54], [1.47, 2.06, 10.64], [4.38, 6.21, 10.6], [2.23, 6.55, 10.64], [-1.25, 4.0, 10.85], [8.11, 1.84, 10.87], [-0.83, 8.26, 10.92], [1.66, 5.04, 12.15], [5.01, 7.53, 12.22], [5.01, 0.75, 12.23], [3.89, 4.94, 12.29], [4.2, 2.83, 12.39], [-1.66, 6.97, 12.39], [6.29, 3.24, 12.49], [1.97, 2.9, 12.55], [-0.43, 5.16, 12.55], [7.13, 1.17, 12.63], [-0.69, 8.17, 13.86], [1.97, 6.18, 13.92], [4.2, 6.35, 13.94], [-0.43, 2.22, 14.12], [-1.47, 4.14, 14.18], [4.4, 0.0, 14.18], [6.29, 6.06, 14.24], [1.66, 1.93, 14.42], [3.89, 2.11, 14.44], [6.55, 0.11, 14.5], [-1.27, 7.11, 15.73], [6.29, 3.13, 15.81], [3.89, 5.39, 15.82], [-0.43, 5.05, 15.88], [1.66, 5.46, 15.97], [7.52, 1.31, 15.97], [1.97, 3.35, 16.07], [0.85, 7.53, 16.13], [0.85, 0.76, 16.14], [4.2, 3.25, 16.22], [3.78, 8.29, 17.45], [-2.24, 6.44, 17.51], [7.13, 4.28, 17.53], [3.62, 1.74, 17.71], [4.4, 6.22, 17.77], [1.47, 2.07, 17.77], [-0.69, 2.41, 17.83], [1.66, 8.15, 18.01], [2.24, 5.99, 18.03], [5.01, 4.15, 18.09], [7.52, 0.9, 19.32], [2.08, 3.39, 19.4], [-0.85, 4.9, 19.4], [0.96, 0.79, 19.46], [-1.66, 6.97, 19.56], [4.2, 2.83, 19.56], [0.43, 7.38, 19.66], [4.9, 7.04, 19.72], [5.43, 1.02, 19.73], [1.27, 5.32, 19.8], [5.17, 4.03, 21.03], [7.83, 2.04, 21.1], [1.27, 2.21, 21.12], [2.5, 6.37, 21.29], [4.4, 0.0, 21.36], [-1.47, 4.14, 21.36], [3.36, 1.92, 21.42], [4.59, 6.08, 21.6], [-1.97, 6.25, 21.62], [0.69, 4.26, 21.68], [4.58, 2.96, 22.92], [0.43, 7.29, 23.0], [0.97, 1.25, 22.99], [5.43, 0.92, 23.06], [7.52, 1.31, 23.13], [1.66, 5.47, 23.16], [4.91, 7.5, 23.24], [6.71, 3.39, 23.29], [3.78, 4.89, 23.3], [-1.65, 7.4, 23.39], [0.89, 4.19, 24.68], [3.68, 2.32, 24.79], [4.21, 0.15, 24.71], [6.59, 5.95, 24.92], [1.5, 2.11, 24.88], [4.4, 6.2, 24.88], [2.24, 6.57, 25.01], [-1.23, 4.04, 25.08], [8.12, 1.81, 25.18], [2.1, 0.04, 25.29], [1.65, 5.18, 26.66], [4.87, 7.37, 26.65], [5.08, 0.73, 26.62], [3.93, 4.96, 26.58], [4.23, 2.85, 26.91], [-1.61, 7.09, 26.82], [6.36, 3.34, 26.73], [1.89, 2.88, 26.86], [-0.54, 5.03, 26.9], [7.24, 1.15, 27.0], [-1.57, 7.15, 39.37], [5.05, 7.19, 38.31], [0.6, 0.9, 38.32], [-0.1, 3.01, 37.54], [5.76, 8.19, 36.34], [3.55, 8.19, 35.39], [7.96, 1.98, 35.39], [1.36, 1.98, 34.37], [-1.57, 7.16, 33.33], [4.99, 7.19, 32.29], [0.65, 0.91, 32.33], [-0.16, 2.93, 31.36], [5.77, 8.2, 30.23], [6.45, 6.13, 29.18], [-0.82, 8.23, 29.07], [1.42, 2.09, 28.46], [1.36, 5.08, 39.37], [-0.81, 5.12, 38.31], [0.6, 7.12, 38.32], [2.83, 0.94, 37.54], [-0.1, 6.12, 36.34], [6.48, 6.11, 35.39], [-0.83, 8.2, 35.39], [1.36, 8.19, 34.37], [1.36, 5.08, 33.33], [-0.8, 5.08, 32.26], [0.61, 7.16, 32.33], [2.82, 0.91, 31.29], [-0.06, 6.2, 30.2], [0.72, 4.08, 29.55], [2.2, 6.17, 29.03], [1.43, 8.22, 28.26], [7.22, 0.94, 39.37], [5.05, 0.98, 38.31], [6.46, 2.97, 38.32], [5.76, 5.08, 37.54], [5.76, 1.98, 36.34], [3.55, 1.97, 35.39], [5.03, 4.05, 35.39], [7.22, 4.05, 34.37], [7.22, 0.94, 33.33], [5.05, 0.92, 32.24], [6.47, 3.05, 32.39], [5.81, 5.17, 31.32], [5.84, 2.09, 30.29], [6.44, 0.02, 29.45], [8.02, 2.09, 29.19], [7.27, 4.12, 28.27], [4.29, 3.01, 39.37], [2.12, 3.05, 38.31], [3.53, 5.04, 38.32], [2.83, 7.16, 37.54], [2.83, 4.05, 36.34], [0.62, 4.04, 35.39], [2.1, 6.13, 35.39], [4.29, 6.12, 34.37], [4.29, 3.01, 33.33], [2.09, 3.02, 32.26], [3.59, 5.08, 32.36], [2.76, 7.06, 31.27], [2.91, 4.13, 30.25], [3.65, 1.95, 29.35], [5.04, 4.09, 29.36], [4.33, 6.15, 28.14]], "largest_force_eV_per_A": 0.022}, "notes_on_the_results": {"warnings": ["The Fermi level has reached r²SCAN's own conduction band, whose carriers hold it back, so the barriers are less sure. The edges are read just behind the relaxed atoms.", "A negative barrier's size isn't reliable, since the edges were corrected after the charge had settled, and the k-mesh misses the band's extremum. It means that there is little or no barrier, and that the other is about the gap."]}, "run_times": ["structure search with the learned potential PET-MAD and D3 (184 atoms): 651 s on 16 vCPUs (AMD EPYC).", "r²SCAN+rVV10 potentials and edges of a bulk crystal in our DFT code (40 atoms): 42 s on 16 vCPUs (Intel Xeon).", "HSE06 band edges of a bulk crystal in our DFT code (40 atoms): 15 s on 60 vCPUs (AMD EPYC).", "r²SCAN+rVV10 relaxation of a slab in our DFT code, 5 runs (64 to 184 atoms): 66 to 373 s each on 16 vCPUs (AMD EPYC, Intel Xeon).", "r²SCAN+rVV10 single point of a slab in our DFT code, 5 runs (64 to 184 atoms): 59 to 448 s each on 16 vCPUs (AMD EPYC, Intel Xeon)."]}